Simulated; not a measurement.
{"material": "Pm-3m SrTl(100) on Pnma LaYO₃(100)", "family": "metals on semiconductors and insulators", "design": {"substrate": "LaYO3", "film": "SrTl", "fit": 1}, "method": "One abrupt interface between two stoichiometric slabs in vacuum, at 0 K, with the film strained to the substrate. Indices are on the axes of each space group's standard setting. Each crystal was relaxed beforehand in r²SCAN+rVV10 in VASP. The learned potential PET-MAD ranked its faces and endings, and with D3 chose the arrangement, and but for magnetic metals and some other magnets set the film's thinning and inner displacements and each slab's far face, which DFT holds as they are. r²SCAN+rVV10 in our DFT code (PAW, 480 eV, dipole correction) relaxed up to 6 Å on each side of the interface, and the same atoms of each slab alone, for up to three pairs of endings. The values are those of the pair with the highest work of separation less the cost of its two cuts, which is the potential's less what the bare slabs gain in DFT. Band edges are those of the unstrained bulk crystals in HSE06, plus any spin–orbit shift from r²SCAN in VASP, lined up by the atoms' potentials in each slab's middle, and followed to the interface along any field there.", "check_against_measurements": {"summary": "The barriers were compared with published measurements on 249 pairs, whatever face was measured and with a pair's two barriers related by its measured gap, and were 0.45 eV off for electrons and 0.53 for holes (root mean square), with the largest misses on wide gaps. Their differences between two substrates under one metal beat predicting none, though for electrons only narrowly without the gaps of over 5 eV, but those between two metals on one substrate didn't: they were 0.44 eV off against 0.38, though 70% of those measured at 0.2 eV or more had the right sign. The works were compared with those of 62 pairs, mostly from liquid drops on ceramics or glass and then raised by 28% (the median by which the solid metals' calculated surface energies exceed their liquids' measured surface tensions), and were 0.76 J/m² too high on average, most of all on nitrides, SiC and diamond, and their differences were worse than predicting none (1.04 against 0.54 J/m²). The dipole is unchecked. Where two metals' barriers were calculated to differ by 0.65 eV or more, the measured difference was typically a third of that, so a ranking of metals is the calculation's, and may not hold in real contacts. The 25 electron barriers that were calculated at 0.6 eV or less, with 1.5 eV or more for holes, were 0.5 eV too low on average. About a fifth of the library was added after this comparison: most of its magnets, ordered alloys and semimetals, every crystal of over 24 atoms, and those with Pr, Nd or a noble gas. Eleven electron barriers with those metals, seven of them Cr's, were then 0.77 eV off, or 0.43 without Cr on BN, which was 2.2 eV too low. Three more were stopped unfinished.", "properties": {"electron barrier": {"bar": "missed, with an error in a change of substrate of 0.63 eV, against a bar of 0.40 and 1.31 for predicting no change", "least_change_taken_as_resolved": "0.65 eV"}, "hole barrier": {"bar": "missed, with an error in a change of substrate of 0.80 eV, against a bar of 0.40 and 1.71 for predicting no change", "least_change_taken_as_resolved": "0.8 eV"}}, "failed": {"a barrier's change between two metals on one substrate": "an error of 0.44 eV, against a bar of 0.40 and 0.38 for predicting no change", "work of separation": "an error in a change of 1.04 J/m², against a bar of 0.45 and 0.54 for predicting no change"}}, "known_limit": "Against measurements of liquid metals on crystals with a gap, this method's works of separation did worse than predicting no change. They are those of ideal, clean faces, and can be many times the measured ones, above all on diamond, SiC and nitrides.", "warnings": ["Nothing tests how far the two crystals would react in time, or whether this interface could be grown. Other faces, endings or oxygen contents can give very different values."], "caution": "Some of these results are doubtful; see the notes after them.", "substrate": {"formula": "LaYO3", "space_group": "Pnma", "lattice_lengths_A": [6.075, 8.487, 5.868], "face": "(100)", "cells_in_the_ending": 1, "outer_planes_before_relaxing": "O₂, LaO at 0.8 Å, Y₂ at 1.2 Å, LaO at 1.5 Å", "on_the_relaxed_bare_face": "each element's outermost atom lies at a depth of 0.0 Å for O, 0.7 Å for La and 0.8 Å for Y", "hse06_gap_eV": 6.36, "r2scan_rvv10_gap_without_spin_orbit_coupling_eV": 4.99, "spin_orbit_coupling_included": true, "bare_ionisation_energy_eV": 6.53, "bare_electron_affinity_eV": 0.17}, "film": {"formula": "SrTl", "space_group": "Pm-3m", "lattice_lengths_A": [4.033, 4.033, 4.033], "face": "(100)", "cells_in_the_ending": 1, "outer_planes_before_relaxing": "Sr, Tl at 2.0 Å", "on_the_relaxed_bare_face": "each element's outermost atom lies at a depth of 0.0 Å for Sr and 1.8 Å for Tl", "note": "The lattice lengths are the unstrained crystal's, and the bare levels the strained film's.", "bare_work_function_eV": 2.6}, "fit": "6 cells of SrTl(100) on 2 of LaYO₃(100), with [011] along [001], in 99.6 Å² and 156 atoms; the film is strained by +2.9% and −0.8% in the plane and −0.8% along its normal", "values": {"electron_barrier_eV": 1.45, "hole_barrier_eV": 4.91, "work_of_separation_J_per_m2": 0.86, "shortest_distance_across_A": 2.51, "interface_dipole_eV": 0.98}, "standard_errors": {}, "definitions": {"electron_barrier_eV": "The substrate's conduction edge less the Fermi level.", "hole_barrier_eV": "The Fermi level less the substrate's valence edge.", "work_of_separation_J_per_m2": "The energy to part the interface into two relaxed slabs, with the film still strained.", "shortest_distance_across_A": "The shortest distance between an atom of the substrate and one of the film.", "interface_dipole_eV": "How far joining raises the film's levels against the substrate's, from where a common vacuum level puts them."}, "search": ["the learned potential PET-MAD, with D3's dispersion, relaxed 32 placings of 2 pairs of endings, and has a work of separation of 0.93 J/m² for this one", "LaYO₃ ends, before relaxing and in one cell of its face, in O₂, LaO at 0.8 Å, Y₂ at 1.2 Å, LaO at 1.5 Å", "SrTl ends, before relaxing and in one cell of its face, in Sr, Tl at 2.0 Å"], "other_endings": ["in the same DFT with SrTl ending in Tl, Sr at 2.0 Å, which ranks 0.03 J/m² behind: electron barrier 2.92 eV, hole barrier 3.43 eV, dipole +0.94 eV and work of separation 0.83 J/m², with a bare work function of 4.03 eV for SrTl and Tl–O nearest across (its joined cell's furthest atom, of Sr, moved 1.64 Å; less sure, for a rearranged joined cell and a slab that may have changed form)"], "bonding": "shortest distance across 2.51 Å (Sr–O, the film's atom first); contacts within 1.17 times their covalent radii and 0.7 Å of both atoms' shortest: Sr–O 7.0 per nm² at 2.51–2.86 Å, Sr–Y 1.0 per nm² at 3.65 Å", "structure": {"cell_A": [[5.868, 0.0, 0.0], [0.0, 16.974, 0.0], [0.0, 0.0, 43.2]], "symbols": "O O O La Y Y La O O O O O O La Y Y La O O O O O O La Y Y La O O O O O O La Y Y La O O O O O O La Y Y La O O O O O O La Y Y La O O O O O O La Y Y La O O O O O O La Y Y La O O O O O O La Y Y La O O O O O O La Y Y La O O O O O O La Y Y La O O O O O O La Y Y La O O O Tl Sr Tl Sr Tl Sr Tl Sr Tl Sr Tl Sr Tl Sr Tl Sr Tl Sr Tl Sr Tl Sr Tl Sr Tl Sr Tl Sr Tl Sr Tl Sr Tl Sr Tl Sr", "substrate_atoms": 120, "positions_from_the_learned_potential_A": [[5.12, 4.11, 7.11], [5.12, 0.13, 7.11], [2.28, 2.12, 7.58], [5.82, 6.36, 7.76], [3.1, 0.1, 7.97], [3.1, 4.14, 7.97], [0.06, 2.12, 8.07], [3.57, 6.36, 8.18], [1.27, 4.88, 9.14], [1.27, 7.86, 9.13], [4.01, 3.69, 9.84], [4.01, 0.55, 9.85], [0.77, 2.12, 10.52], [2.8, 6.37, 10.61], [0.03, 0.01, 10.93], [0.03, 4.23, 10.93], [3.02, 2.12, 11.29], [5.15, 6.37, 11.23], [1.81, 4.83, 12.13], [1.81, 7.9, 12.13], [4.74, 3.66, 12.81], [4.74, 0.59, 12.81], [2.17, 2.12, 13.63], [0.09, 6.37, 13.69], [2.93, 0.0, 13.99], [2.93, 4.24, 13.99], [5.77, 2.12, 14.29], [3.7, 6.37, 14.35], [1.13, 4.83, 15.17], [1.13, 7.9, 15.17], [4.06, 3.66, 15.85], [4.06, 0.59, 15.85], [0.76, 2.12, 16.66], [2.84, 6.37, 16.73], [0.0, 0.0, 17.03], [0.0, 4.24, 17.03], [3.03, 2.12, 17.33], [5.1, 6.37, 17.39], [1.81, 4.83, 18.21], [1.81, 7.9, 18.21], [4.74, 3.66, 18.89], [4.74, 0.59, 18.89], [2.19, 2.13, 19.85], [0.09, 6.34, 19.68], [2.95, 16.97, 20.1], [2.95, 4.25, 20.01], [5.75, 2.1, 20.4], [3.7, 6.37, 20.38], [1.18, 4.92, 21.28], [1.09, 7.89, 21.21], [4.21, 3.73, 21.86], [4.17, 0.65, 21.97], [0.74, 2.18, 22.92], [2.8, 6.44, 22.66], [0.13, 16.94, 23.2], [0.1, 4.41, 23.09], [3.03, 2.34, 23.23], [4.93, 6.35, 23.63], [2.09, 4.6, 24.12], [1.88, 8.16, 24.07], [5.12, 12.59, 7.11], [5.12, 8.62, 7.11], [2.28, 10.61, 7.58], [5.82, 14.85, 7.76], [3.1, 8.58, 7.97], [3.1, 12.63, 7.97], [0.06, 10.61, 8.07], [3.57, 14.85, 8.18], [1.27, 13.36, 9.14], [1.27, 16.34, 9.13], [4.01, 12.18, 9.84], [4.01, 9.03, 9.85], [0.77, 10.61, 10.52], [2.8, 14.85, 10.61], [0.03, 8.5, 10.93], [0.03, 12.72, 10.93], [3.02, 10.61, 11.29], [5.15, 14.85, 11.23], [1.81, 13.32, 12.13], [1.81, 16.39, 12.13], [4.74, 12.14, 12.81], [4.74, 9.07, 12.81], [2.17, 10.61, 13.63], [0.09, 14.85, 13.69], [2.93, 8.49, 13.99], [2.93, 12.73, 13.99], [5.77, 10.61, 14.29], [3.7, 14.85, 14.35], [1.13, 13.32, 15.17], [1.13, 16.39, 15.17], [4.06, 12.14, 15.85], [4.06, 9.07, 15.85], [0.76, 10.61, 16.66], [2.84, 14.85, 16.73], [0.0, 8.49, 17.03], [0.0, 12.73, 17.03], [3.03, 10.61, 17.33], [5.1, 14.85, 17.39], [1.81, 13.32, 18.21], [1.81, 16.39, 18.21], [4.74, 12.14, 18.89], [4.74, 9.07, 18.89], [2.22, 10.61, 19.9], [0.11, 14.87, 19.75], [2.93, 8.46, 19.98], [2.95, 12.78, 20.04], [5.75, 10.62, 20.33], [3.73, 14.86, 20.5], [1.12, 13.28, 21.3], [1.12, 16.4, 21.31], [4.07, 12.18, 21.95], [4.0, 8.92, 21.91], [0.53, 10.53, 22.71], [2.94, 14.73, 22.89], [5.83, 8.33, 23.01], [0.04, 12.72, 23.13], [2.79, 10.51, 23.01], [5.2, 14.81, 23.67], [1.99, 12.99, 24.24], [1.98, 16.3, 24.31], [3.53, 14.46, 36.09], [0.59, 14.47, 34.16], [3.52, 14.47, 32.22], [0.66, 14.44, 30.13], [3.72, 14.52, 28.26], [0.66, 14.62, 25.91], [3.53, 3.14, 36.09], [0.59, 3.15, 34.16], [3.52, 3.15, 32.22], [0.59, 3.14, 30.17], [3.65, 3.07, 27.98], [0.67, 3.06, 26.24], [0.59, 0.32, 36.09], [3.52, 0.32, 34.16], [0.59, 0.32, 32.22], [3.46, 0.36, 30.22], [0.31, 0.29, 28.1], [3.27, 0.13, 26.27], [3.53, 8.8, 36.09], [0.59, 8.81, 34.16], [3.52, 8.81, 32.22], [0.65, 8.82, 30.19], [3.87, 8.86, 28.01], [1.02, 8.75, 26.32], [0.59, 5.97, 36.09], [3.52, 5.98, 34.16], [0.59, 5.98, 32.22], [3.5, 5.98, 30.06], [0.48, 5.94, 28.08], [3.54, 5.79, 25.92], [0.59, 11.63, 36.09], [3.52, 11.64, 34.16], [0.59, 11.64, 32.22], [3.49, 11.6, 30.18], [0.32, 11.68, 27.95], [3.25, 12.02, 26.27]], "relaxed_positions_A": [[5.12, 4.11, 7.11], [5.12, 0.13, 7.11], [2.28, 2.12, 7.58], [5.82, 6.36, 7.76], [3.1, 0.1, 7.97], [3.1, 4.14, 7.97], [0.06, 2.12, 8.07], [3.57, 6.36, 8.18], [1.27, 4.88, 9.14], [1.27, 7.86, 9.13], [4.01, 3.69, 9.84], [4.01, 0.55, 9.85], [0.77, 2.12, 10.52], [2.8, 6.37, 10.61], [0.03, 0.01, 10.93], [0.03, 4.23, 10.93], [3.02, 2.12, 11.29], [5.15, 6.37, 11.23], [1.81, 4.83, 12.13], [1.81, 7.9, 12.13], [4.74, 3.66, 12.81], [4.74, 0.59, 12.81], [2.17, 2.12, 13.63], [0.09, 6.37, 13.69], [2.93, 0.0, 13.99], [2.93, 4.24, 13.99], [5.77, 2.12, 14.29], [3.7, 6.37, 14.35], [1.13, 4.83, 15.17], [1.13, 7.9, 15.17], [4.06, 3.66, 15.85], [4.06, 0.59, 15.85], [0.76, 2.12, 16.66], [2.84, 6.37, 16.73], [0.0, 0.0, 17.03], [0.0, 4.24, 17.03], [3.03, 2.12, 17.33], [5.1, 6.37, 17.39], [1.81, 4.83, 18.21], [1.81, 7.9, 18.21], [4.74, 3.66, 18.89], [4.74, 0.59, 18.89], [2.21, 2.12, 19.78], [0.08, 6.34, 19.72], [2.96, 16.97, 20.12], [2.95, 4.24, 20.04], [5.77, 2.1, 20.43], [3.68, 6.38, 20.35], [1.16, 4.87, 21.26], [1.08, 7.91, 21.2], [4.22, 3.7, 21.85], [4.18, 0.62, 21.96], [0.77, 2.16, 22.81], [2.82, 6.44, 22.68], [0.17, 16.95, 23.2], [0.11, 4.38, 23.14], [3.02, 2.31, 23.23], [4.99, 6.36, 23.44], [2.12, 4.62, 24.05], [1.89, 8.19, 24.07], [5.12, 12.59, 7.11], [5.12, 8.62, 7.11], [2.28, 10.61, 7.58], [5.82, 14.85, 7.76], [3.1, 8.58, 7.97], [3.1, 12.63, 7.97], [0.06, 10.61, 8.07], [3.57, 14.85, 8.18], [1.27, 13.36, 9.14], [1.27, 16.34, 9.13], [4.01, 12.18, 9.84], [4.01, 9.03, 9.85], [0.77, 10.61, 10.52], [2.8, 14.85, 10.61], [0.03, 8.5, 10.93], [0.03, 12.72, 10.93], [3.02, 10.61, 11.29], [5.15, 14.85, 11.23], [1.81, 13.32, 12.13], [1.81, 16.39, 12.13], [4.74, 12.14, 12.81], [4.74, 9.07, 12.81], [2.17, 10.61, 13.63], [0.09, 14.85, 13.69], [2.93, 8.49, 13.99], [2.93, 12.73, 13.99], [5.77, 10.61, 14.29], [3.7, 14.85, 14.35], [1.13, 13.32, 15.17], [1.13, 16.39, 15.17], [4.06, 12.14, 15.85], [4.06, 9.07, 15.85], [0.76, 10.61, 16.66], [2.84, 14.85, 16.73], [0.0, 8.49, 17.03], [0.0, 12.73, 17.03], [3.03, 10.61, 17.33], [5.1, 14.85, 17.39], [1.81, 13.32, 18.21], [1.81, 16.39, 18.21], [4.74, 12.14, 18.89], [4.74, 9.07, 18.89], [2.2, 10.62, 19.74], [0.11, 14.87, 19.78], [2.93, 8.49, 20.01], [2.96, 12.75, 20.09], [5.78, 10.63, 20.35], [3.72, 14.85, 20.5], [1.1, 13.25, 21.24], [1.1, 16.45, 21.26], [4.11, 12.13, 21.95], [4.03, 8.99, 21.91], [0.66, 10.55, 22.65], [3.02, 14.75, 22.96], [5.86, 8.37, 23.03], [0.11, 12.68, 23.13], [2.87, 10.49, 23.22], [5.29, 14.8, 23.61], [2.06, 12.95, 24.2], [2.04, 16.4, 24.27], [3.48, 14.47, 36.14], [0.55, 14.47, 34.22], [3.48, 14.48, 32.27], [0.64, 14.42, 30.19], [3.75, 14.55, 28.29], [0.59, 14.65, 25.96], [3.48, 3.15, 36.14], [0.55, 3.16, 34.22], [3.48, 3.16, 32.27], [0.54, 3.16, 30.28], [3.57, 3.11, 28.23], [0.53, 3.01, 26.5], [0.55, 0.32, 36.14], [3.48, 0.33, 34.22], [0.55, 0.33, 32.27], [3.41, 0.34, 30.3], [0.23, 0.24, 28.21], [3.2, 0.18, 26.36], [3.48, 8.81, 36.14], [0.55, 8.82, 34.22], [3.48, 8.82, 32.27], [0.59, 8.85, 30.23], [3.87, 8.9, 27.91], [0.99, 8.73, 26.36], [0.55, 5.98, 36.14], [3.48, 5.99, 34.22], [0.55, 5.99, 32.27], [3.44, 6.05, 30.13], [0.37, 5.95, 28.1], [3.42, 5.69, 26.0], [0.55, 11.64, 36.14], [3.48, 11.65, 34.22], [0.55, 11.65, 32.27], [3.46, 11.6, 30.24], [0.27, 11.69, 28.0], [3.2, 12.05, 26.37]], "largest_force_eV_per_A": 0.056}, "notes_on_the_results": {"warnings": ["The slab of LaYO₃ carries a field, by which its levels are put 0.24 eV lower at the interface than in its middle. The values are less sure for that."]}, "run_times": ["structure search with the learned potential PET-MAD and D3 (156 atoms): 252 s on 16 vCPUs (AMD EPYC).", "r²SCAN+rVV10 potentials and edges of a bulk crystal in our DFT code (20 atoms): 8 s on 16 vCPUs (AMD EPYC).", "HSE06 band edges of a bulk crystal in our DFT code (20 atoms): 29 s on 60 vCPUs (AMD EPYC).", "r²SCAN+rVV10 relaxation of a slab in our DFT code, 3 runs (120 to 156 atoms): 151 to 2,131 s each on 16 vCPUs (AMD EPYC, Intel Xeon).", "r²SCAN+rVV10 single point of a slab in our DFT code, 3 runs (120 to 156 atoms): 112 to 509 s each on 16 vCPUs (AMD EPYC).", "r²SCAN+rVV10 relaxation of a slab in our DFT code, 2 runs (36 atoms): 196 to 400 s each on 16 vCPUs (Intel Xeon).", "r²SCAN+rVV10 single point of a slab in our DFT code, 2 runs (36 atoms): 72 to 96 s each on 16 vCPUs (AMD EPYC)."]}